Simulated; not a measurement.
{"property": "local vibrational modes of a defect", "host": "quartz-type GeO₂", "formula": "GeO2", "defect": "P on a site of Ge", "symbol": "P_Ge", "charge": "+1", "space_group_of_the_host": "P3_121", "series": ["Local modes of an atom on a site of Ge in quartz-type GeO₂", "Local modes of P_Ge in quartz-type GeO₂, by charge", "Local modes of P_Ge(+1) across hosts"], "method": "Every value is calculated by DFT, and not measured, in the plane-wave PAW program VASP 6.6.1, and is in the meta-GGA r²SCAN unless it's under another method's name. The cell has 72 sites, on the lattice of r²SCAN in our DFT code, with one mean-value k-point, a cutoff of 500 eV and the PAW files Ge_d, O_GW_new and P_GW. Its charge has a uniform background, and its forces no correction for that. Each run began with a rough one in PBEsol, from neutral atoms, whose mismatch in charge can set off a BRMIX warning there. The form and spin that it starts from were the lowest at this charge in HSE06, in a search of many sites, shapes and spins in our DFT code, on an earlier build, in which this charge is stable for some Fermi levels. That leaves out states whose carrier spreads into the host's bands. Such a search misses a lower form in about 4% of cases. r²SCAN relaxed that start, and moved the light atom (P#1) by ±0.02 Å along three axes. The other force constants began as the perfect supercell's in r²SCAN, with guessed springs for new bonds. Those that a local mode needs were then calculated, by further moves along it, until at least 95% of it lay along calculated moves. That analysis is by our own code. To compare methods, the screened hybrid HSE06 and the GGAs PBEsol and RPBE were each set to relax the defect in that cell, and to move it there along the highest of those modes, up to three (only the highest of a degenerate set), allowing for a small change in their shape. All keep that one lattice. Each method's own would change its values. There is no dispersion term, spin–orbit coupling, temperature or zero-point expansion of the lattice.", "lab_check": "For modes of heavier atoms, r²SCAN passed a check against 45 measured lines in semiconductors, with none in an oxide. It found no mode for one. Its harmonic values of the rest were 2.0% off on average and 9% at worst, and its changes between defects in one host were 8% off, with the right sign in 269 of the 270 that were over 3%. HSE06 was about 2% off, and PBEsol and RPBE 3 to 4% too low. Over both H and heavier atoms, 45 isotope shifts were 4.6% off. Most of the measured lines were read in abstracts, reviews and tables, and no mode in a gap of the host's bands was among them.", "known_error": "In 95 defects in oxides, nitrides and other crystals with wide gaps, a cell of about twice this size changed local modes by 0.5% on average and 2.6% at most, but for one that relaxed otherwise. A 2×2×2 k-mesh changed those of about 120 defects by 0.2% on average and 3% at most. Harder PAW files at 950 eV changed 115 defects' modes by 0.5% on average and 7% at most. Moving every atom changed three defects' by at most 0.2%. A mode near a band's edge can count as local in one cell and not in another, and one can be missed if it's weakly localised, above all in a gap, or if it lies mostly on a displaced neighbour. Under 1,000 cm⁻¹ HSE06's values, which come from its forces, are now and then rough. ", "definitions": "A local mode here lies outside the perfect crystal's phonon bands (over 1% above their top, or in a gap and 2.5% clear of them), and has at least 30% of its kinetic energy on the light atoms and their neighbours. The defect's other atoms may have modes of their own, which are given apart, and only where they were calculated and lie over 2% above the bands. The point group is that of the atoms within about 3 Å of the defect, to 0.05 Å. Modes that it makes degenerate are given as one, at their mean, since the cell's shape and its k-points can split them, and can lower the point group too. Wavenumbers are harmonic unless they're called anharmonic, and are for each element's commonest isotope. Whether a mode shows in infrared absorption or Raman scattering isn't calculated. A light atom's force constants and own wavenumbers are with every other atom held, along its three principal axes, and aren't lines of a spectrum. Its quartiles are those of the wavenumbers among which its kinetic energy along that axis is shared once all atoms move. Inside the host's bands these are rough, since they rest mostly on the perfect crystal's force constants, and are no sharp lines. A small v is a vacancy.", "notes": ["The perfect host's force constants were calculated with the PAW file Ge_d_GW in place of Ge_d."], "structure_in_r²SCAN": {"shape": "One P lies on a 4-fold site of Ge, with 4 O at 1.54 Å.", "point_group": "C2", "atoms_Å": {"P#1": "0.000 0.000 0.000", "O#2": "1.439 0.212 -0.501", "O#3": "-0.531 1.353 0.506", "O#4": "-0.833 -0.532 -1.186", "O#5": "-0.052 -0.991 1.184", "Ge#6": "-2.504 -0.331 -1.841", "Ge#7": "0.974 -2.326 1.831"}, "largest_force_left_eV/Å": 0.006}, "electrons_in_r²SCAN": {"net_spin_μB": 0, "least_gap_within_one_spin_at_the_k_point_eV": 4.58, "energies_of_other_net_spins_above_it_unrelaxed_eV": {"2 μB": 4.57}}, "top_of_the_host's_phonon_bands_in_r²SCAN": "985 cm⁻¹, from the force constants of a perfect cell of 126 sites. Those lack the long-range field of the longest longitudinal optical waves, which may lie higher, or in a gap. Without that field a gap among the optical bands can also close, and a mode in it then isn't listed.", "local_modes": [{"r²SCAN_wavenumber_cm⁻¹": 1088, "degeneracy": 1, "lies": "10% above the host's phonon bands", "shares_of_its_kinetic_energy": {"P#1": 0.34, "O#2": 0.24, "O#3": 0.22, "O#4": 0.06, "O#5": 0.05}, "moves_for_a_longest_of_1": {"P#1": "-0.46 0.26 0.67", "O#2": "0.90 0.05 -0.44", "O#3": "0.38 -0.77 -0.42", "O#4": "-0.32 -0.13 -0.37", "O#5": "-0.04 0.32 -0.35"}, "changes_of_bonds_with_those_moves": {"P#1–O#2": 1.6, "P#1–O#3": -1.56, "P#1–O#4": 0.86, "P#1–O#5": -0.84}, "direction_of_P#1's_move": "38° from the c axis", "by_method_cm⁻¹": {"r²SCAN": 1088, "HSE06": 1116, "PBEsol": 1058, "RPBE": 1032}, "methods'_range_as_%_of_their_mean": 7.8}, {"r²SCAN_wavenumber_cm⁻¹": 1076, "degeneracy": 1, "lies": "9% above the host's phonon bands", "motion": "It mainly stretches O#4–P#1.", "shares_of_its_kinetic_energy": {"O#4": 0.36, "P#1": 0.3, "O#2": 0.17, "O#5": 0.04}, "moves_for_a_longest_of_1": {"P#1": "0.56 0.09 0.33", "O#2": "-0.61 -0.01 0.31", "O#3": "0.01 -0.05 -0.03", "O#4": "-0.69 -0.24 -0.69", "O#5": "-0.06 0.25 -0.23"}, "changes_of_bonds_with_those_moves": {"P#1–O#2": -1.1, "P#1–O#4": 1.57, "P#1–O#5": -0.52}, "direction_of_P#1's_move": "59° from the c axis", "isotopes_in_r²SCAN": [{"change": "¹⁸O in place of ¹⁶O at O#4", "wavenumber_cm⁻¹": 1064, "shift_cm⁻¹": -12.4}], "by_method_cm⁻¹": {"r²SCAN": 1076, "HSE06": 1104, "PBEsol": 1047, "RPBE": 1020}, "methods'_range_as_%_of_their_mean": 7.9}, {"r²SCAN_wavenumber_cm⁻¹": 1073, "degeneracy": 1, "lies": "9% above the host's phonon bands", "shares_of_its_kinetic_energy": {"P#1": 0.29, "O#5": 0.28, "O#3": 0.26, "O#2": 0.06}, "moves_for_a_longest_of_1": {"P#1": "0.02 0.70 -0.24", "O#2": "-0.42 -0.03 0.22", "O#3": "0.40 -0.75 -0.44", "O#5": "0.13 -0.72 0.69"}, "changes_of_bonds_with_those_moves": {"P#1–O#2": -0.66, "P#1–O#3": -1.47, "P#1–O#5": 1.61}, "direction_of_P#1's_move": "71° from the c axis", "by_method_cm⁻¹": {"r²SCAN": 1073, "HSE06": 1100, "PBEsol": 1044, "RPBE": 1016}, "methods'_range_as_%_of_their_mean": 8.0}, {"r²SCAN_wavenumber_cm⁻¹": 1047, "degeneracy": 1, "lies": "6% above the host's phonon bands", "motion": "It's mostly a motion of other atoms, with under a tenth of its kinetic energy on P#1.", "shares_of_its_kinetic_energy": {"O#5": 0.31, "O#4": 0.26, "O#2": 0.2, "O#3": 0.2}, "moves_for_a_longest_of_1": {"P#1": "0.02 0.07 -0.03", "O#2": "0.72 -0.02 -0.38", "O#3": "-0.37 0.61 0.38", "O#4": "-0.65 -0.20 -0.62", "O#5": "0.17 -0.72 0.68", "Ge#6": "0.05 0.00 0.02", "Ge#7": "-0.03 0.04 -0.02"}, "changes_of_bonds_with_those_moves": {"P#1–O#2": 0.75, "P#1–O#3": 0.74, "P#1–O#4": 0.91, "P#1–O#5": 1.04}}, {"r²SCAN_wavenumber_cm⁻¹": 665, "degeneracy": 1, "lies": "in the gap between the host's phonon bands, from 613 to 855 cm⁻¹", "shares_of_its_kinetic_energy": {"P#1": 0.27, "O#3": 0.2, "O#2": 0.19, "O#5": 0.13, "O#4": 0.09, "Ge#7": 0.02}, "moves_for_a_longest_of_1": {"P#1": "-0.41 -0.71 0.06", "O#2": "-0.13 0.64 0.70", "O#3": "0.61 0.28 -0.74", "O#4": "-0.46 0.41 -0.23", "O#5": "0.71 -0.31 0.19", "Ge#6": "0.11 -0.03 0.04", "Ge#7": "-0.11 0.10 -0.05"}, "changes_of_bonds_with_those_moves": {"P#1–O#2": 0.24, "P#1–O#3": 0.26, "P#1–O#4": -0.14, "P#1–O#5": -0.2}, "direction_of_P#1's_move": "86° from the c axis"}, {"r²SCAN_wavenumber_cm⁻¹": 648, "degeneracy": 1, "lies": "in the gap between the host's phonon bands, from 613 to 855 cm⁻¹, but so near them that the longest longitudinal optical waves, which the cell lacks, may reach it", "shares_of_its_kinetic_energy": {"P#1": 0.27, "O#4": 0.25, "O#5": 0.21, "O#2": 0.07, "O#3": 0.06, "Ge#6": 0.04, "Ge#7": 0.04}, "moves_for_a_longest_of_1": {"P#1": "0.00 0.07 0.75", "O#2": "-0.43 -0.22 -0.26", "O#3": "-0.12 0.44 -0.15", "O#4": "0.96 -0.24 -0.14", "O#5": "0.62 -0.68 -0.18", "Ge#6": "-0.19 0.04 -0.05", "Ge#7": "-0.13 0.13 -0.04"}, "changes_of_bonds_with_those_moves": {"P#1–O#2": -0.11, "P#1–O#4": 0.27, "P#1–O#5": -0.26}, "direction_of_P#1's_move": "5° from the c axis"}, {"r²SCAN_wavenumber_cm⁻¹": 411, "degeneracy": 1, "lies": "in the gap between the host's phonon bands, from 330 to 444 cm⁻¹", "motion": "It's mostly a motion of other atoms, with under a tenth of its kinetic energy on P#1.", "shares_of_its_kinetic_energy": {"O#5": 0.22, "O#3": 0.21, "O#4": 0.21, "O#2": 0.17, "P#1": 0.07}, "moves_for_a_longest_of_1": {"P#1": "0.18 0.37 -0.04", "O#2": "0.57 0.05 0.66", "O#3": "-0.09 0.65 -0.73", "O#4": "-0.36 -0.54 0.73", "O#5": "-0.22 -0.54 -0.81", "Ge#6": "-0.07 0.02 -0.03", "Ge#7": "0.06 -0.07 0.04"}, "changes_of_bonds_with_those_moves": {"P#1–O#3": 0.12}}, {"r²SCAN_wavenumber_cm⁻¹": 405, "degeneracy": 1, "lies": "in the gap between the host's phonon bands, from 330 to 444 cm⁻¹", "shares_of_its_kinetic_energy": {"O#2": 0.26, "O#3": 0.22, "P#1": 0.12, "O#4": 0.1, "O#5": 0.08}, "moves_for_a_longest_of_1": {"P#1": "0.18 -0.06 0.45", "O#2": "0.14 0.91 0.39", "O#3": "-0.77 -0.47 0.25", "O#4": "-0.07 0.42 0.45", "O#5": "-0.42 -0.26 0.29", "Ge#6": "-0.09 0.00 -0.03", "Ge#7": "-0.04 0.08 -0.03"}, "changes_of_bonds_with_those_moves": {"P#1–O#2": 0.12, "P#1–O#3": -0.1}}, {"r²SCAN_wavenumber_cm⁻¹": 370, "degeneracy": 1, "lies": "in the gap between the host's phonon bands, from 330 to 444 cm⁻¹", "shares_of_its_kinetic_energy": {"O#2": 0.15, "P#1": 0.15, "O#3": 0.14, "O#4": 0.13, "O#5": 0.11, "Ge#7": 0.08, "Ge#6": 0.07}, "moves_for_a_longest_of_1": {"P#1": "0.57 -0.31 -0.30", "O#2": "0.83 0.17 0.53", "O#3": "0.33 -0.75 0.52", "O#4": "0.39 -0.85 -0.06", "O#5": "0.84 0.09 -0.06", "Ge#6": "-0.30 0.03 -0.10", "Ge#7": "-0.20 0.25 -0.09"}}], "light_atoms_in_r²SCAN": [{"atom": "P#1", "neighbours_Å": {"O#2": 1.539, "O#3": 1.539, "O#4": 1.544, "O#5": 1.545}, "principal_axes": [{"axis": "-0.66 0.38 0.65", "force_constant_eV/Å²": 65.3, "own_wavenumber_cm⁻¹": 757, "quartiles_cm⁻¹": [370, 650, 1090]}, {"axis": "0.60 -0.26 0.76", "force_constant_eV/Å²": 60.8, "own_wavenumber_cm⁻¹": 731, "quartiles_cm⁻¹": [400, 610, 1070]}, {"axis": "-0.45 -0.89 0.06", "force_constant_eV/Å²": 58.5, "own_wavenumber_cm⁻¹": 716, "quartiles_cm⁻¹": [210, 660, 1070]}]}], "bonds_by_method_Å": {"mean from P#1 to O#2, O#3, O#4 and O#5": {"r²SCAN": 1.542, "HSE06": 1.537, "PBEsol": 1.552, "RPBE": 1.561}}, "host_crystal": {"primitive_cell_Å": ["4.9873 0.0000 0.0000", "-2.4936 4.3191 0.0000", "0.0000 0.0000 5.6746"], "supercell_matrices": {"72 sites": [[-1, -2, -1], [1, 2, -1], [2, 0, 1]]}}, "run_times": ["r²SCAN relaxation, force constants and local modes, in VASP, in the small cell (72 atoms): 7,066 s on 16 vCPUs (AMD EPYC).", "HSE06 relaxation and displacements, in VASP, in the small cell (72 atoms): 4,387 s on 32 vCPUs (AMD EPYC).", "PBEsol relaxation and displacements, in VASP, in the small cell (72 atoms): 977 s on 16 vCPUs (AMD EPYC).", "RPBE relaxation and displacements, in VASP, in the small cell (72 atoms): 863 s on 16 vCPUs (AMD EPYC).", "r²SCAN single point at another spin, in VASP, in the small cell (72 atoms): 353 s on 16 vCPUs (AMD EPYC)."]}